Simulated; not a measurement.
{"property": "local vibrational modes of a defect", "host": "Hf₀.₅Zr₀.₅O₂ in hafnia's polar orthorhombic form, with Hf and Zr in alternate (001) planes", "formula": "HfZrO4", "defect": "an interstitial H", "symbol": "H_i", "charge": "+1", "space_group_of_the_host": "Pc", "series": ["Local modes of an interstitial atom in Hf₀.₅Zr₀.₅O₂ in hafnia's polar orthorhombic form, with Hf and Zr in alternate (001) planes", "Local modes of H_i in Hf₀.₅Zr₀.₅O₂ in hafnia's polar orthorhombic form, with Hf and Zr in alternate (001) planes, by charge", "Local modes of H_i(+1) across hosts"], "method": "Every value is calculated by DFT, and not measured, in the plane-wave PAW program VASP 6.6.1, and is in the meta-GGA r²SCAN unless it's under another method's name. The cell has 96 sites, on the lattice of r²SCAN in our DFT code, with one mean-value k-point, a cutoff of 500 eV and the PAW files H_GW, Hf_sv_GW, O_GW_new and Zr_sv_GW. Its charge has a uniform background, and its forces no correction for that. Each run began with a rough one in PBEsol, from neutral atoms, whose mismatch in charge can set off a BRMIX warning there. The form and spin that it starts from were the lowest at this charge in HSE06, in a search of many sites, shapes and spins in our DFT code, on an earlier build, in which this charge is stable for some Fermi levels. That leaves out states whose carrier spreads into the host's bands. Such a search misses a lower form in about 4% of cases. r²SCAN relaxed that start, and moved the light atom (H#1) by ±0.02 Å along three axes. The other force constants began as the perfect supercell's in r²SCAN, with guessed springs for new bonds. Those that a local mode needs were then calculated, by further moves along it, until at least 95% of it lay along calculated moves. That analysis is by our own code. To compare methods, the screened hybrid HSE06 and the GGAs PBEsol and RPBE were each set to relax the defect in that cell, and to move it there along the highest of those modes, up to three (only the highest of a degenerate set), allowing for a small change in their shape. All keep that one lattice. Each method's own would change its values. A stretch's anharmonic levels solve Schrödinger's equation on r²SCAN's curve along that mode alone. That leaves out its coupling to bends, rotation and the neighbours' own motion, which matters most for H between two atoms or in a strong hydrogen bond. There is no dispersion term, spin–orbit coupling, temperature or zero-point expansion of the lattice.", "lab_check": "For modes of H, r²SCAN passed a check against 43 measured lines, mostly stretches, in Si, Ge, III–V and II–VI compounds and oxides. Taking the anharmonic fundamental where one is given, it was 3.3% off on average and 12% at worst, and its changes between defects in one host were 15% off, with the right sign in all 61 that were over 3%. Ten of those stretches have only a harmonic value, which was 5% too high on average. With the same anharmonic shifts, HSE06 was about 4% off (mostly too high), PBEsol 6% (mostly too low) and RPBE 3%. Over both H and heavier atoms, 45 isotope shifts were 4.6% off. Most of the measured lines were read in abstracts, reviews and tables, and no mode in a gap of the host's bands was among them.", "known_error": "In 95 defects in oxides, nitrides and other crystals with wide gaps, a cell of about twice this size changed local modes by 0.5% on average and 2.6% at most, but for one that relaxed otherwise. A 2×2×2 k-mesh changed those of about 120 defects by 0.2% on average and 3% at most. Harder PAW files at 950 eV changed 115 defects' modes by 0.5% on average and 7% at most. Moving every atom changed three defects' by at most 0.2%. A mode near a band's edge can count as local in one cell and not in another, and one can be missed if it's weakly localised, above all in a gap, or if it lies mostly on a displaced neighbour. Under 1,000 cm⁻¹ HSE06's values, which come from its forces, are now and then rough. ", "definitions": "A local mode here lies outside the perfect crystal's phonon bands (over 1% above their top, or in a gap and 2.5% clear of them), and has at least 30% of its kinetic energy on the light atoms and their neighbours. The defect's other atoms may have modes of their own, which are given apart, and only where they were calculated and lie over 2% above the bands. The point group is that of the atoms within about 3 Å of the defect, to 0.05 Å. Modes that it makes degenerate are given as one, at their mean, since the cell's shape and its k-points can split them, and can lower the point group too. Wavenumbers are harmonic unless they're called anharmonic, and are for each element's commonest isotope. Whether a mode shows in infrared absorption or Raman scattering isn't calculated. A light atom's force constants and own wavenumbers are with every other atom held, along its three principal axes, and aren't lines of a spectrum. Its quartiles are those of the wavenumbers among which its kinetic energy along that axis is shared once all atoms move. Inside the host's bands these are rough, since they rest mostly on the perfect crystal's force constants, and are no sharp lines. A small v is a vacancy.", "structure_in_r²SCAN": {"shape": "One H lies between the sites, with 1 O at 0.97 Å.", "point_group": "C1", "atoms_Å": {"H#1": "0.000 0.000 0.000", "O#2": "-0.739 0.555 -0.307", "Zr#3": "-0.265 -0.478 -2.367", "Hf#4": "0.117 2.431 0.336", "O#5": "1.082 -1.364 -0.963"}, "largest_force_left_eV/Å": 0.01}, "electrons_in_r²SCAN": {"net_spin_μB": 0, "least_gap_within_one_spin_at_the_k_point_eV": 4.67, "energies_of_other_net_spins_above_it_unrelaxed_eV": {"2 μB": 4.68}}, "top_of_the_host's_phonon_bands_in_r²SCAN": "784 cm⁻¹, from the force constants of a perfect cell of 144 sites. Those lack the long-range field of the longest longitudinal optical waves, which may lie higher, or in a gap. Without that field a gap among the optical bands can also close, and a mode in it then isn't listed.", "local_modes": [{"r²SCAN_wavenumber_cm⁻¹": 3567, "degeneracy": 1, "lies": "355% above the host's phonon bands", "motion": "It mainly stretches O#2–H#1.", "shares_of_its_kinetic_energy": {"H#1": 0.94, "O#2": 0.06}, "moves_for_a_longest_of_1": {"H#1": "0.75 -0.57 0.34", "O#2": "-0.05 0.04 -0.02"}, "changes_of_bonds_with_those_moves": {"H#1–O#2": 1.06, "H#1–Zr#3": 0.3, "H#1–Hf#4": 0.48}, "isotopes_in_r²SCAN": [{"change": "D in place of H at H#1", "wavenumber_cm⁻¹": 2594, "shift_cm⁻¹": -973.5, "ratio_of_H's_to_D's": 1.375}, {"change": "¹⁸O in place of ¹⁶O at O#2", "wavenumber_cm⁻¹": 3556, "shift_cm⁻¹": -11.1}], "anharmonic_in_r²SCAN": {"fundamental_cm⁻¹": 3381, "change_from_the_harmonic_%": -5.2, "first_overtone_cm⁻¹": 6567, "fundamental_with_D_cm⁻¹": 2497, "ratio_of_H's_to_D's": 1.354, "change_in_O#2–H#1_in_Å_and_energy_in_eV": ["-0.254 2.907", "-0.127 0.495", "0.000 0.000", "0.127 0.267", "0.254 0.810", "0.381 1.399", "0.508 1.934"]}, "by_method_cm⁻¹": {"r²SCAN": 3567, "HSE06": 3643, "PBEsol": 3357, "RPBE": 3474}, "methods'_range_as_%_of_their_mean": 8.2}, {"r²SCAN_wavenumber_cm⁻¹": 967, "degeneracy": 1, "lies": "23% above the host's phonon bands", "motion": "H#1 moves across its bond to O#2: a bend, or wag.", "shares_of_its_kinetic_energy": {"H#1": 0.91, "O#2": 0.05}, "moves_for_a_longest_of_1": {"H#1": "-0.43 -0.80 -0.41", "O#2": "0.03 0.05 0.02"}, "changes_of_bonds_with_those_moves": {"H#1–Zr#3": -0.61, "H#1–Hf#4": 0.87}, "isotopes_in_r²SCAN": [{"change": "D in place of H at H#1", "no_value": "It then mixes with other modes, or no longer counts as local."}, {"change": "¹⁸O in place of ¹⁶O at O#2", "wavenumber_cm⁻¹": 965, "shift_cm⁻¹": -2.5}], "by_method_cm⁻¹": {"r²SCAN": 967, "HSE06": 972, "PBEsol": 927, "RPBE": 940}, "methods'_range_as_%_of_their_mean": 4.8}, {"r²SCAN_wavenumber_cm⁻¹": 827, "degeneracy": 1, "lies": "6% above the host's phonon bands, but so near them that the longest longitudinal optical waves, which the cell lacks, may reach it", "motion": "H#1 moves across its bond to O#2: a bend, or wag.", "shares_of_its_kinetic_energy": {"H#1": 0.83, "O#2": 0.05}, "moves_for_a_longest_of_1": {"H#1": "-0.49 -0.16 0.86", "O#2": "0.05 0.02 -0.04"}, "changes_of_bonds_with_those_moves": {"H#1–Zr#3": 0.76}, "isotopes_in_r²SCAN": [{"change": "D in place of H at H#1", "no_value": "It then mixes with other modes, or no longer counts as local."}, {"change": "¹⁸O in place of ¹⁶O at O#2", "wavenumber_cm⁻¹": 825, "shift_cm⁻¹": -2.2}], "by_method_cm⁻¹": {"r²SCAN": 827, "HSE06": 848, "PBEsol": 812, "RPBE": 811}, "methods'_range_as_%_of_their_mean": 4.4}], "light_atoms_in_r²SCAN": [{"atom": "H#1", "neighbours_Å": {"O#2": 0.974, "Zr#3": 2.429, "Hf#4": 2.457}, "nearest_N_O_or_F_that_it_faces": "O#5, at 1.99 Å from it and 2.73 Å from O#2, with an angle of 131° at the H", "principal_axes": [{"axis": "-0.75 0.57 -0.34", "force_constant_eV/Å²": 44.5, "own_wavenumber_cm⁻¹": 3467, "quartiles_cm⁻¹": [3570, 3570, 3570]}, {"axis": "0.42 0.80 0.42", "force_constant_eV/Å²": 3.28, "own_wavenumber_cm⁻¹": 940, "quartiles_cm⁻¹": [970, 970, 970]}, {"axis": "0.51 0.18 -0.84", "force_constant_eV/Å²": 2.31, "own_wavenumber_cm⁻¹": 790, "quartiles_cm⁻¹": [830, 830, 830]}], "harmonic_zero_point_energy_saved_by_D_meV": 92}], "bonds_by_method_Å": {"H#1–O#2": {"r²SCAN": 0.974, "HSE06": 0.97, "PBEsol": 0.992, "RPBE": 0.98}, "H#1···O#5": {"r²SCAN": 1.99, "HSE06": 1.992, "PBEsol": 1.937, "RPBE": 1.968}}, "host_crystal": {"primitive_cell_Å": ["0.0000 5.0511 0.0000", "-0.0077 0.0000 5.0781", "5.2654 0.0000 -0.0080"], "supercell_matrices": {"96 sites": [[0, 0, 2], [1, 2, 0], [-2, 0, 1]]}}, "run_times": ["r²SCAN relaxation, force constants and local modes, in VASP, in the small cell (97 atoms): 2,602 s on 16 vCPUs (Intel Xeon).", "HSE06 relaxation and displacements, in VASP, in the small cell (97 atoms): 7,488 s on 32 vCPUs (AMD EPYC).", "PBEsol relaxation and displacements, in VASP, in the small cell (97 atoms): 781 s on 16 vCPUs (AMD EPYC).", "RPBE relaxation and displacements, in VASP, in the small cell (97 atoms): 2,122 s on 16 vCPUs (AMD EPYC).", "r²SCAN single point at another spin, in VASP, in the small cell (97 atoms): 518 s on 16 vCPUs (AMD EPYC)."]}